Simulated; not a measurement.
{"formula": "La4Pt2Ga5", "space_group": "P2/m", "property": "plasma frequency and Fermi velocity", "method": {"name": "r²SCAN", "program": "The DFT code and BoltzTraP2 26.3.1", "known_error": "In our tests on 28 metals, its plasma frequencies missed the measured ones by 13% in the median and were mostly too high, most of all in the magnets Fe and FeSn, at 1.7 and 2.6 times the measured."}, "notes": ["BoltzTraP2 interpolated the bands from 1548 irreducible k-points. The sums over the Fermi surface are at 300 K, without spin–orbit coupling. The plasma frequency is Drude's, unscreened. All electrons are taken to have one mean free path λ, which isn't calculated. Correlations that make electrons heavier are left out."], "caution": "The crystal's structure or ground state is in some doubt; see the notes after the results.", "values": {"plasma_frequency_eV": 3.58, "rms_fermi_velocity_1e5_m_per_s": 4.22, "resistivity_times_mean_free_path_1e-16_ohm_m2": 17.1, "lowest_plasma_frequency_eV": 2.49, "highest_plasma_frequency_eV": 4.67, "resistivity_times_mean_free_path_along_best_axis_1e-16_ohm_m2": 10.6, "resistivity_times_mean_free_path_along_worst_axis_1e-16_ohm_m2": 31.6}, "structure": {"cell": {"a": 7.185, "b": 3.962, "c": 9.383, "beta": 93.45}, "sites": [["La", "2m", 0.2471, 0, 0.5621], ["La", "2m", 0.3233, 0, 0.125], ["Pt", "2n", 0.4274, 0.5, 0.3543], ["Ga", "1b", 0, 0.5, 0], ["Ga", "2n", 0.0552, 0.5, 0.2966], ["Ga", "2n", 0.294, 0.5, 0.8388]], "relaxed_in": "r²SCAN", "starting_structure": "a guess, made by putting other elements into a known structure and scaling its cell"}, "ground_state": {"method": "r²SCAN", "program": "dft", "energy_above_hull_meV_per_atom": 200, "magnetic_order": "none"}, "notes_on_the_results": {"notes": ["The plasma frequency is 4.67 eV along b, 3.21 at 4° from a and 2.49 at 4° from the normal to the ab plane, with a root mean square of 3.58. On their own k-mesh, these sums have 0.67 states per eV and atom at the Fermi level.", "The resistivity times λ is 10.6 × 10⁻¹⁶ Ω m² along b, 20.0 along a and 31.6 normal to the ab plane, with a harmonic mean of 17.1.", "The remaining notes are on the crystal's structure and ground state.", "The crystal's relaxation moved far from the starting structure."]}, "run_times": {"this_property": ["r²SCAN single point with band energies, 8 runs (11 atoms, 168 k-points): from 14 s (bands at 84 k-points) to 37 s (bands at 774 k-points) on 16 vCPUs (AMD EPYC), summing to 3.4 min.", "BoltzTraP2, band interpolation and Boltzmann transport, 4 runs (11 atoms): from 3 s (9 bands, 84 irreducible k-points) to 13 s (10 bands, 1,548 irreducible k-points) on 4 vCPUs (AMD EPYC), summing to 25 s.", "Together these used 56 vCPU-minutes."]}}